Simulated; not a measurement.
{"reaction": "MoH2Cp2 + SiH2Cl2 → MoHCp2Cl + SiH3Cl", "what": "Exchange of ligands in the gas: H on Mo changes places with Cl on the Si of SiH2Cl2.", "abbreviations": {"Cp": "cyclopentadienyl, C5H5"}, "about": "One reaction of two uncharged molecules in the gas. The first is a precursor for atomic layer or chemical vapour deposition, a fragment of one or the product of its earlier exchanges, and the other a co-reactant, etchant, by-product or radical that it may meet. Such reactions run where doses overlap, and are only analogues of those on a surface. The reaction was listed by rule, so the same pair may react faster in another way, and its molecules may never have been made. Each is taken as a monomer, though some, such as BH3 and many of Al's, dimerise. Formulas show which atoms are joined, and no multiple bonds.", "method": {"program": "PySCF 2.15.1, in Gaussian basis sets with density fitting. Elements beyond Kr have scalar-relativistic core potentials, and lighter ones no relativity.", "search": "The learned potential OrbMol-v2 searched each molecule's shapes, conformers and spins. It sought the path from random guesses with the bonds half made, and by drawing the free molecules together, and followed each saddle down on both sides. Isomers of one complex are taken to interconvert freely.", "structures": "The lowest few forms of each molecule and the lowest path's saddles were relaxed in ωB97X-D3(BJ), in def2-TZVP with def2-SVP on C and H. So were that path's intermediates, and the reactants' complex and the deepest one where the potential binds them by over 34 kJ/mol, in one whole spin. That functional also gave the harmonic vibrations (by finite differences), the dipoles, the Mayer bond orders and the Hirshfeld charges, whose free atoms are spherical, spin-restricted Hartree–Fock ones.", "energies": "Single points on those structures in def2-TZVPD, with no counterpoise correction. ωB97M-V is the main method, and each molecule has the spin that is lowest in it. Open shells are unrestricted, and so is a singlet saddle, pair's complex or molecule with a partly filled d shell, where ωB97X-D3(BJ) finds that lower. Those states were tested for stability only in that functional, from which the others start. The d⁰ molecules of Cr, Ru and Os were tested too, unless a doubt says otherwise, but are taken as open shells only where all four functionals prefer that by 8 kJ/mol or more, since exact exchange favours it. Other singlet molecules are restricted and untested. r²SCAN has no exact exchange, and usually puts barriers too low. Spin–orbit coupling is left out, but for the levels of free O, OH and halogen atoms, which are from separate first-order PBE0 runs in our DFT code.", "thermal_terms": "Ideal gases at 1 bar, of rigid rotors with unscaled harmonic vibrations, each in one conformer. The entropy of modes under about 100 cm⁻¹ is damped by Grimme's formula. All the methods share these terms.", "rates": "Transition-state theory from the free reactants over each saddle, with Eckart's tunnelling. That is in series with their meeting, as hard spheres 5 Å across, and with the products' parting, by detailed balance with such a meeting (or for a single product, with its falling apart at kT/h). They're forward rates, in the limit of high pressure, with any complex in a steady state. An error of 10 kJ/mol changes one eightfold at 300 °C. The shared entropies' error can be tenfold too, and isn't in the spread."}, "known_errors": ["Against measurements on small molecules, ωB97M-V missed three of our five marks. Its reaction enthalpies are off by 7 kJ/mol on average (8%) in 27 cases with no transition metal, which passed, and by 20 (24%) in 14 with one, which missed. Its 16 rates of abstraction are off threefold on average, which passed. Its 12 other rates are off twentyfold, and their changes between like cases by 106%, which missed. The worst are its only two of transition metals: Ti(NMe2)4 with NH3 is ten million times too slow, for no known reason, and Fe(CO)4 with H2, which changes spin, 20,000 times too fast. Its 20 activation energies are off by 7 kJ/mol (42%), which missed. In that order CCSD(T), which lacks that Ti case, is off by 6%, 16%, elevenfold, eightfold and 21%. Four more cases have no calculated rate. Nearly all the rates are of silanes and germanes, and none is of Mo, W, Ru, Rh or Ir, nor of an exchange between centres, a silylation, an addition to an oxo or a transfer of O.", "In 47 random cases with a rate, most of them small, a separate search from other random starts gave one over ten times higher in 1 (2%), by 300,000 times, and over ten times lower in 2.", "DFT refines only the potential's lowest saddle for a stage, unless that fails. "], "molecules": {"MoH2Cp2": {"spin": "singlet", "reacting_bonds": ["Mo–H 1.67 Å, order 0.84"], "charges_e": ["Mo +0.35"], "dipole_D": 1.38, "symmetry_number": 2}, "SiH2Cl2": {"spin": "singlet", "reacting_bonds": ["Si–Cl 2.04 Å, order 1.18"], "charges_e": ["Si +0.35"], "dipole_D": 1.23, "symmetry_number": 2}, "MoHCp2Cl": {"spin": "singlet", "reacting_bonds": ["Mo–Cl 2.46 Å, order 0.81"], "charges_e": ["Mo +0.43"], "dipole_D": 5.06, "symmetry_number": 1}, "SiH3Cl": {"spin": "singlet", "reacting_bonds": ["Si–H 1.48 Å, order 0.95"], "charges_e": ["Si +0.34"], "dipole_D": 1.34, "symmetry_number": 3}}, "reaction_enthalpy_at_298_K_kJ_mol": {"ωB97M-V": 34.0, "PW6B95-D3(BJ)": 28.3, "PBE0-D3(BJ)": 34.3, "r²SCAN-D4": 32.7, "range": "6.0 kJ/mol, 19% of their mean size", "signs": "agree"}, "of_which_zero_point_kJ_mol": 0.5, "reaction_entropy_at_298_K_J_mol_K": -2.0, "ωB97M-V_reaction_free_energy_at_1_bar_kJ_mol": {"100 °C": 35.0, "200 °C": 35.5, "300 °C": 36.0, "400 °C": 36.6}, "paths": [{"whole_spin": "singlet", "tries": 184, "path": "The lowest found. A lower one may exist.", "stages": [{"saddle_between": "the reactants' complex and the products' complex, by descents in DFT", "imaginary_mode_cm-1": "270i", "enthalpy_over_the_free_reactants_at_298_K_kJ_mol": {"ωB97M-V": 130.2, "PW6B95-D3(BJ)": 116.7, "PBE0-D3(BJ)": 123.3, "r²SCAN-D4": 126.0, "range": "13.5 kJ/mol, 11% of their mean size", "signs": "agree"}, "of_which_zero_point_kJ_mol": 2.8, "entropy_at_298_K_J_mol_K": -158.5, "parting": ["Mo–H 2.24 Å, order 0.20", "Si–Cl 2.48 Å, order 0.51"], "forming": ["Mo–Cl 3.07 Å, order 0.33", "Si–H 1.49 Å, order 0.75"], "other_bonds_between_the_two": ["Mo–Si 3.53 Å, order 0.12"], "charge_on_the_first_reactants_atoms_e": 0.54, "structure_Å": "Mo 0.00 0.00 0.00; C -1.70 -1.49 0.43; H -2.61 -1.24 0.98; C -0.52 -2.05 0.97; H -0.33 -2.20 2.03; C 0.44 -2.24 -0.06; H 1.44 -2.64 0.07; C -0.18 -1.80 -1.28; H 0.26 -1.88 -2.27; C -1.50 -1.32 -0.98; H -2.24 -0.96 -1.70; C 1.27 1.94 0.11; H 1.66 2.26 1.08; C 0.00 2.27 -0.42; H -0.71 2.97 0.02; C -0.18 1.51 -1.62; H -1.03 1.58 -2.29; C 1.02 0.75 -1.82; H 1.23 0.13 -2.69; C 1.91 1.00 -0.73; H 2.89 0.56 -0.57; H -0.37 0.70 2.10; H -1.37 0.74 0.52; Cl 2.03 -0.42 2.26; Si 0.08 0.46 3.50; H -0.04 -0.91 4.04; H 1.01 1.42 4.10; Cl -1.76 1.24 4.31"}]}], "rates": {"°C": [100, 200, 300, 400], "log10_rate_constant_cm3_per_molecule_and_s": {"ωB97M-V": [-33.0, -29.1, -26.5, -24.7], "PW6B95-D3(BJ)": [-31.1, -27.6, -25.3, -23.6], "PBE0-D3(BJ)": [-32.0, -28.3, -25.9, -24.1], "r²SCAN-D4": [-32.4, -28.6, -26.1, -24.4], "range": [1.9, 1.5, 1.2, 1.1]}, "ωB97M-V_log10_chance_per_collision": [-23.4, -19.6, -17.0, -15.2], "ωB97M-V_limited_at_300_°C_by": "a saddle", "ωB97M-V_tunnelling_factor_at_the_highest_saddle": [1.0, 1.0, 1.0, 1.0]}, "run_times": ["search over shapes, conformers and spins, with the learned potential OrbMol-v2, 4 runs (5 to 23 atoms): 12 to 338 s each on 4 vCPUs (AMD EPYC, Intel Xeon).", "ωB97X-D3(BJ) relaxations and vibrations, and single points in four functionals, in PySCF, 2 runs (23 atoms): 2,501 to 3,878 s each on 8 vCPUs (AMD EPYC).", "ωB97X-D3(BJ) relaxations and vibrations, and single points in four functionals, in PySCF, 2 runs (5 atoms): 37 to 66 s each on 4 vCPUs (AMD EPYC).", "search for a reaction's path, with the learned potential OrbMol-v2, 2 runs (28 atoms): 710 to 1,346 s each on 16 vCPUs (AMD EPYC, Intel Xeon).", "ωB97X-D3(BJ) saddle search and vibrations, and single points in four functionals, in PySCF (28 atoms): 7,631 s on 16 vCPUs (Intel Xeon)."]}